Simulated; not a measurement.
{"material": "perovskite CaTiO₃ with 1 Bi for Ca and 1 Sc for Ti in 8 formula units, with its cations in a quasi-random order, stress-free", "wanted": "its energy against competing phases", "series": ["perovskite CaTiO₃ with 1 M for Ca and 1 Sc for Ti in 8 formula units, with its cations in a quasi-random order, stress-free: M changes", "perovskite ATiO₃ with 1 Bi for A and 1 Sc for Ti in 8 formula units, with its cations in a quasi-random order, stress-free: A changes", "perovskite CaTiO₃ with n times 1 Bi for Ca and 1 Sc for Ti, with its cations in a quasi-random order, stress-free: the share changes"], "method": "Plane-wave PAW DFT in VASP 6.6.1 (a patched build, r10 and r13), at 0 K and without spin, in a neutral periodic cell, Ca₇BiTi₇ScO₂₄. It has a cutoff of 600 eV, mostly the GW potentials, a correction for Pulay stress, and 8 k-points, moved a quarter of a step off Γ. Its cations' order is the one in that cell whose pair correlations are nearest to a random alloy's. The learned potential PET-MAD searched for distortions from 34 shaken starts, and PBEsol relaxed its lowest 3 minima and went on from the lowest. Each functional relaxed the atoms and the lattice itself, and went on downhill wherever a vibration at Γ was unstable, alone or with a strain, whose stiffness was taken from the learned potential. So only distortions with this cell's period were tried. Each other phase has its own search and relaxations, in a cell and on a k-mesh of its own. HSE06's energies are for the r²SCAN+rVV10 structures, as PBEsol's on a fine k-mesh plus the hybrid's change from it on a coarse one.", "definitions": "A formula unit is that of the undoped host, CaTiO₃, with its share of any added or missing atoms. Energies have no zero-point or thermal part, and no surfaces. A cell's framework is the bonds of the cations on Ti's sites, up to 1.3 times each one's mean length. The cell counts as its phase while it keeps most of the ideal framework's bonds, gains few others, and keeps roughly its shape, so it may be tilted, distorted, or rebuilt around a dopant. Coordinations are Hoppe's effective ones. Other compounds of these elements, which weren't tried, may lie lower.", "known_errors": ["These energies have no check against measurements for such oxides.", "In four cases, finer k-meshes moved these energies by up to 1.5 meV per formula unit (6% of that difference), and HSE06's by up to 4 meV (1% of that one).", "A doped cell is one arrangement, and not an average over them. So the arrangement, and the cell's shape, can decide the sign of a change, and of a trend with the share.", "The learned potential slightly favours polar forms. Of the first 135 cells that were searched again from another seed, two ended lower, by 1 and 4 meV per formula unit. "], "doubts": ["Some of these results are doubtful; see the notes after them."], "a_formula_unit_could_split_into": {"perovskite CaTiO₃": 0.875, "perovskite BiScO₃": 0.125}, "its energy over the compounds into which it could split, in meV per formula unit": {"r²SCAN+rVV10": 54.4, "PBEsol": 49.2, "LDA": 54.9, "HSE06": 52.5, "methods_agree_on_the_sign": "yes"}, "each_phase_in_r²SCAN+rVV10": {"perovskite": {"space_group": "P1", "a_b_c_A": [3.844, 3.837, 3.847], "volume_per_formula_unit_A3": 56.71, "mean_bond_A_and_coordination": {"Ca": [2.46, 7.4], "Bi": [2.429, 7.0], "Ti": [1.952, 5.8], "Sc": [2.065, 6.0]}, "framework's_bonds": {"ideal": 48, "lost": 0, "new": 0}, "largest_shift_from_an_ideal_site_A": 0.55, "HSE06_gap_eV": 3.46}, "perovskite CaTiO₃": {"space_group": "Pnma", "a_b_c_A": [3.813, 3.813, 3.802], "volume_per_formula_unit_A3": 55.25, "mean_bond_A_and_coordination": {"Ca": [2.462, 7.7], "Ti": [1.953, 6.0]}, "framework's_bonds": {"ideal": 24, "lost": 0, "new": 0}, "largest_shift_from_an_ideal_site_A": 0.44, "HSE06_gap_eV": 3.97}, "perovskite BiScO₃": {"space_group": "R3c", "a_b_c_A": [4.076, 4.076, 4.076], "volume_per_formula_unit_A3": 67.71, "mean_bond_A_and_coordination": {"Bi": [2.366, 5.6], "Sc": [2.103, 5.8]}, "framework's_bonds": {"ideal": 24, "lost": 0, "new": 0}, "largest_shift_from_an_ideal_site_A": 0.75, "HSE06_gap_eV": 4.25}}, "notes_on_the_results": {"doubts": ["The perovskite BiScO₃ cell ends in another form in the LDA than in r²SCAN+rVV10 and PBEsol, so their values are for different structures, in which some distances differ by about 0.6 Å or more, even at one volume."]}, "run_times": ["a search with the learned potential PET-MAD, 3 runs (20 to 40 atoms): 93 to 172 s each on 16 vCPUs (AMD EPYC, Intel Xeon).", "PBEsol relaxation in VASP, 4 runs (40 atoms): 320 to 484 s each on 32 vCPUs (AMD EPYC, Intel Xeon).", "PBEsol forces on displaced atoms in VASP, 13 runs (40 atoms): 1,296 to 2,327 s each on 32 vCPUs (AMD EPYC, Intel Xeon).", "r²SCAN+rVV10 relaxation in VASP (40 atoms): 823 s on 32 vCPUs (AMD EPYC).", "PBEsol permittivity and Born charges by perturbation theory in VASP, 2 runs (40 atoms): 1,528 to 2,283 s each on 32 vCPUs (AMD EPYC, Intel Xeon).", "r²SCAN+rVV10 forces on displaced atoms in VASP, 9 runs (40 atoms): 691 to 1,233 s each on 32 vCPUs (AMD EPYC, Intel Xeon).", "LDA relaxation in VASP (40 atoms): 360 s on 32 vCPUs (Intel Xeon).", "LDA forces on displaced atoms in VASP, 3 runs (40 atoms): 1,579 to 1,666 s each on 32 vCPUs (AMD EPYC).", "r²SCAN+rVV10 relaxation under constant forces in VASP, 5 runs (40 atoms): 753 to 1,603 s each on 32 vCPUs (AMD EPYC, Intel Xeon).", "r²SCAN+rVV10 levels on a fine mesh in VASP (40 atoms): 911 s on 32 vCPUs (AMD EPYC).", "PBEsol relaxation under constant forces in VASP, 2 runs (40 atoms): 670 to 1,172 s each on 32 vCPUs (AMD EPYC).", "PBEsol levels on a fine mesh in VASP, 2 runs (40 atoms): 593 to 657 s each on 32 vCPUs (AMD EPYC).", "LDA permittivity and Born charges by perturbation theory in VASP (40 atoms): 1,570 s on 32 vCPUs (AMD EPYC).", "LDA relaxation under constant forces in VASP, 2 runs (40 atoms): 572 to 1,071 s each on 32 vCPUs (AMD EPYC).", "LDA levels on a fine mesh in VASP (40 atoms): 507 s on 32 vCPUs (AMD EPYC).", "HSE06 single point in VASP, 3 runs (20 to 40 atoms): 455 to 885 s each on 32 vCPUs (AMD EPYC, Intel Xeon).", "dielectric-dependent hybrid single point in VASP (40 atoms): 846 s on 32 vCPUs (Intel Xeon).", "PBEsol relaxation in VASP, 7 runs (20 atoms): 103 to 335 s each on 16 vCPUs (AMD EPYC, Intel Xeon).", "PBEsol forces on displaced atoms in VASP, 6 runs (20 atoms): 582 to 1,398 s each on 16 vCPUs (AMD EPYC, Intel Xeon).", "r²SCAN+rVV10 relaxation in VASP, 4 runs (20 atoms): 630 to 1,327 s each on 16 vCPUs (AMD EPYC, Intel Xeon).", "PBEsol permittivity and Born charges by perturbation theory in VASP, 3 runs (20 atoms): 872 to 1,211 s each on 16 vCPUs (AMD EPYC).", "r²SCAN+rVV10 forces on displaced atoms in VASP, 5 runs (20 atoms): 498 to 1,066 s each on 16 vCPUs (AMD EPYC, Intel Xeon).", "LDA relaxation in VASP, 5 runs (20 atoms): 139 to 851 s each on 16 vCPUs (AMD EPYC, Intel Xeon).", "LDA forces on displaced atoms in VASP, 5 runs (20 atoms): 151 to 638 s each on 16 vCPUs (AMD EPYC).", "PBEsol levels on a fine mesh in VASP, 2 runs (20 atoms): 107 to 255 s each on 16 vCPUs (AMD EPYC, Intel Xeon)."]}